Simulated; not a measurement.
{"material": "P-6m2 GaSe(0001) on I4₁/amd TiO₂(101)", "family": "junctions of semiconductors and insulators", "design": {"substrate": "TiO2 I4_1/amd", "film": "GaSe", "fit": 1}, "method": "One abrupt interface between two stoichiometric slabs in vacuum, at 0 K, with the film strained to the substrate. Indices are on the axes of each space group's standard setting. Each crystal was relaxed beforehand in r²SCAN+rVV10 in VASP. The learned potential PET-MAD ranked its faces and endings, and with D3 chose the arrangement, and but for magnetic metals and some other magnets set the film's thinning and inner displacements and each slab's far face, which DFT holds as they are. r²SCAN+rVV10 in our DFT code (PAW, 480 eV, dipole correction) relaxed up to 6 Å on each side of the interface, and the same atoms of each slab alone, for up to three pairs of endings. The values are those of the pair with the highest work of separation less the cost of its two cuts, which is the potential's less what the bare slabs gain in DFT. Band edges are those of the unstrained bulk crystals in HSE06, plus any spin–orbit shift from r²SCAN in VASP, lined up by the atoms' potentials in each slab's middle, and followed to the interface along any field there.", "check_against_measurements": {"summary": "The valence offsets were compared with published measurements on 103 pairs, whatever face was measured, and the conduction offsets on 40, many of them derived from measured gaps. They were 0.91 and 0.93 eV off (root mean square). Half of the valence offsets were within 0.38 eV, but 19 missed by over 1 eV, and the worst by 3.9 eV. Sorted afterwards, those with a face that is said to be made neutral by a partly filled plane, or with a warning of a field, did no better than predicting no change, and those with a gap of over 6 eV were about 1.2 eV off. The work and the dipole are unchecked. About a fifth of the library was added after this comparison: most of its magnets, ordered alloys and semimetals, every crystal of over 24 atoms, and those with Pr, Nd or a noble gas.", "properties": {"valence offset": {"bar": "missed, with a mean error in a change of 0.92 eV, against a bar of 0.35 and 1.76 for predicting no change", "least_change_taken_as_resolved": "0.95 eV"}, "conduction offset": {"bar": "missed, with a mean error in a change of 0.70 eV, against a bar of 0.35 and 1.42 for predicting no change", "least_change_taken_as_resolved": "0.95 eV"}}}, "known_limit": "Our DFT code often warns that a k-mesh, which is shifted off Γ, lacks the crystal's symmetry. For 107 bulk crystals with that warning, the HSE06 gaps were within 0.1 eV of VASP's. Its effect on the slabs is untested.", "warnings": ["Nothing tests how far the two crystals would react in time, or whether this interface could be grown. Other faces, endings or oxygen contents can give very different values."], "substrate": {"formula": "TiO2", "space_group": "I4_1/amd", "lattice_lengths_A": [3.785, 3.785, 9.516], "face": "(101)", "cells_in_the_ending": 1, "outer_planes_before_relaxing": "O, TiO at 0.8 Å, TiO at 1.5 Å, O at 2.3 Å", "on_the_relaxed_bare_face": "each element's outermost atom lies at a depth of 0.0 Å for O and 0.8 Å for Ti", "hse06_gap_eV": 3.59, "r2scan_rvv10_gap_without_spin_orbit_coupling_eV": 2.48, "spin_orbit_coupling_included": false, "bare_ionisation_energy_eV": 8.53, "bare_electron_affinity_eV": 4.94}, "film": {"formula": "GaSe", "space_group": "P-6m2", "lattice_lengths_A": [3.76, 3.76, 16.028], "face": "(0001)", "cells_in_the_ending": 1, "outer_planes_before_relaxing": "Se, Ga at 1.2 Å", "on_the_relaxed_bare_face": "each element's outermost atom lies at a depth of 0.0 Å for Se and 1.1 Å for Ga", "note": "The lattice lengths are the unstrained crystal's, and the bare levels the strained film's.", "hse06_gap_eV": 1.78, "r2scan_rvv10_gap_without_spin_orbit_coupling_eV": 1.39, "spin_orbit_coupling_included": true, "bare_ionisation_energy_eV": 5.49, "bare_electron_affinity_eV": 3.71}, "fit": "6 cells of GaSe(0001) on 4 of TiO₂(101), with [1-210] along [010], in 77.5 Å² and 240 atoms; the film is strained by +4.9% and +0.7% in the plane and −1.6% along its normal", "values": {"valence_offset_eV": 2.96, "conduction_offset_eV": 1.14, "work_of_separation_J_per_m2": 0.25, "shortest_distance_across_A": 3.03, "interface_dipole_eV": -0.09, "alignment": "staggered (type II), with the lower conduction edge in TiO₂ and the higher valence edge in GaSe"}, "standard_errors": {"valence_offset_eV": 0.01, "conduction_offset_eV": 0.01, "shortest_distance_across_A": 0.02}, "definitions": {"valence_offset_eV": "The film's valence edge less the substrate's.", "conduction_offset_eV": "The film's conduction edge less the substrate's.", "work_of_separation_J_per_m2": "The energy to part the interface into two relaxed slabs, with the film still strained.", "shortest_distance_across_A": "The shortest distance between an atom of the substrate and one of the film.", "interface_dipole_eV": "How far joining raises the film's levels against the substrate's, from where a common vacuum level puts them.", "standard_errors": "Rough allowances for tied endings, a field in a slab, charge in r²SCAN's bands or a semimetal's gap on the k-mesh. They aren't statistical, and leave out the method's own error."}, "search": ["the learned potential PET-MAD, with D3's dispersion, relaxed 32 placings of 2 pairs of endings, and has a work of separation of 0.28 J/m² for this one", "TiO₂ ends, before relaxing and in one cell of its face, in O, TiO at 0.8 Å, TiO at 1.5 Å, O at 2.3 Å", "GaSe ends, before relaxing and in one cell of its face, in Se, Ga at 1.2 Å"], "other_endings": ["in the same DFT with GaSe ending in another arrangement of the same planes, which ranks 0.00 J/m² behind: valence offset +2.97 eV, conduction offset +1.15 eV, dipole −0.09 eV and work of separation 0.25 J/m², with a bare ionisation energy of 5.48 eV for GaSe and Se–O nearest across (its joined cell's furthest atom, of O, moved 0.24 Å)", "another pair of endings ties with the first, in this ranking or in the potential's alone, so its values could have come first"], "bonding": "shortest distance across 3.03 Å (Se–O, the film's atom first); contacts within 1.17 times their covalent radii and 0.7 Å of both atoms' shortest: none", "structure": {"cell_A": [[3.785, 0.0, 0.0], [0.0, 20.483, 0.0], [0.0, 0.0, 64.0]], "symbols": "O Ti O O Ti O O Ti O O Ti O O Ti O O Ti O O Ti O O Ti O O Ti O O Ti O O Ti O O Ti O O Ti O O Ti O O Ti O O Ti O O Ti O O Ti O O Ti O O Ti O O Ti O O Ti O O Ti O O Ti O O Ti O O Ti O O Ti O O Ti O O Ti O O Ti O O Ti O O Ti O O Ti O O Ti O O Ti O O Ti O O Ti O O Ti O O Ti O O Ti O O Ti O O Ti O O Ti O O Ti O O Ti O O Ti O O Ti O O Ti O Se Ga Ga Se Se Ga Ga Se Se Ga Ga Se Se Ga Ga Se Se Ga Ga Se Se Ga Ga Se Se Ga Ga Se Se Ga Ga Se Se Ga Ga Se Se Ga Ga Se Se Ga Ga Se Se Ga Ga Se Se Ga Ga Se Se Ga Ga Se Se Ga Ga Se Se Ga Ga Se Se Ga Ga Se Se Ga Ga Se Se Ga Ga Se Se Ga Ga Se Se Ga Ga Se Se Ga Ga Se Se Ga Ga Se Se Ga Ga Se", "substrate_atoms": 144, "positions_from_the_learned_potential_A": [[3.78, 0.95, 6.54], [3.78, 2.56, 7.4], [1.89, 3.06, 7.18], [3.78, 4.52, 7.95], [1.88, 4.89, 7.97], [3.78, 1.63, 8.91], [1.89, 4.5, 10.0], [0.0, 1.14, 10.8], [1.89, 1.54, 10.93], [3.79, 3.02, 11.48], [1.89, 3.39, 11.63], [3.79, 0.11, 12.36], [1.89, 3.05, 13.53], [1.89, 4.9, 14.27], [1.89, 0.14, 14.41], [3.79, 1.62, 15.0], [1.89, 1.99, 15.15], [1.89, 3.83, 15.88], [1.89, 1.65, 17.05], [1.89, 3.5, 17.78], [3.79, 3.86, 17.93], [3.79, 0.22, 18.52], [1.89, 0.59, 18.66], [1.89, 2.43, 19.4], [1.89, 0.25, 20.57], [1.89, 2.1, 21.3], [0.0, 2.45, 21.43], [1.89, 3.94, 22.01], [0.01, 4.34, 22.12], [1.89, 0.97, 22.93], [3.78, 3.85, 24.03], [1.9, 0.6, 24.93], [0.0, 0.97, 24.98], [1.89, 2.42, 25.74], [3.78, 2.92, 25.54], [3.76, 4.53, 26.39], [1.89, 6.07, 6.54], [1.89, 7.68, 7.4], [3.78, 8.18, 7.18], [1.89, 9.64, 7.95], [3.78, 10.01, 7.97], [1.89, 6.75, 8.91], [3.78, 9.62, 10.0], [1.9, 6.26, 10.8], [0.0, 6.66, 10.93], [1.89, 8.14, 11.48], [3.79, 8.51, 11.63], [1.89, 5.23, 12.36], [3.79, 8.17, 13.53], [3.79, 10.02, 14.27], [3.79, 5.26, 14.41], [1.89, 6.74, 15.0], [3.79, 7.11, 15.15], [3.79, 8.95, 15.88], [3.79, 6.77, 17.05], [3.79, 8.62, 17.78], [1.89, 8.99, 17.93], [1.89, 5.34, 18.52], [3.79, 5.71, 18.66], [3.79, 7.55, 19.4], [3.79, 5.38, 20.57], [3.79, 7.22, 21.3], [1.89, 7.57, 21.43], [0.0, 9.06, 22.0], [1.9, 9.45, 22.11], [3.78, 6.09, 22.93], [1.89, 8.96, 24.0], [3.77, 5.71, 24.95], [1.87, 6.08, 24.99], [3.76, 7.54, 25.76], [1.87, 8.04, 25.52], [1.85, 9.66, 26.36], [3.78, 11.19, 6.54], [3.78, 12.8, 7.4], [1.89, 13.3, 7.18], [3.78, 14.76, 7.95], [1.88, 15.13, 7.97], [3.78, 11.87, 8.91], [1.89, 14.74, 10.0], [0.0, 11.38, 10.8], [1.89, 11.78, 10.93], [3.79, 13.26, 11.48], [1.89, 13.63, 11.63], [3.79, 10.35, 12.36], [1.89, 13.29, 13.53], [1.89, 15.14, 14.27], [1.89, 10.38, 14.41], [3.79, 11.86, 15.0], [1.89, 12.23, 15.15], [1.89, 14.07, 15.88], [1.89, 11.9, 17.05], [1.89, 13.74, 17.78], [3.79, 14.11, 17.93], [3.79, 10.46, 18.52], [1.89, 10.83, 18.66], [1.89, 12.67, 19.4], [1.89, 10.5, 20.57], [1.89, 12.34, 21.3], [0.0, 12.69, 21.43], [1.89, 14.18, 22.01], [3.78, 14.58, 22.12], [1.89, 11.21, 22.93], [0.01, 14.09, 24.02], [1.89, 10.84, 24.93], [3.78, 11.21, 24.98], [1.9, 12.66, 25.74], [0.01, 13.16, 25.54], [0.03, 14.77, 26.39], [1.89, 16.31, 6.54], [1.89, 17.92, 7.4], [3.78, 18.42, 7.18], [1.89, 19.88, 7.95], [3.78, 20.26, 7.97], [1.89, 16.99, 8.91], [3.78, 19.86, 10.0], [1.9, 16.5, 10.8], [0.0, 16.9, 10.93], [1.89, 18.38, 11.48], [3.79, 18.75, 11.63], [1.89, 15.47, 12.36], [3.79, 18.42, 13.53], [3.79, 20.26, 14.27], [3.79, 15.51, 14.41], [1.89, 16.98, 15.0], [3.79, 17.35, 15.15], [3.79, 19.19, 15.88], [3.79, 17.02, 17.05], [3.79, 18.86, 17.78], [1.89, 19.23, 17.93], [1.89, 15.58, 18.52], [3.79, 15.95, 18.66], [3.79, 17.79, 19.4], [3.79, 15.62, 20.57], [3.79, 17.46, 21.3], [1.89, 17.81, 21.43], [0.0, 19.3, 22.0], [1.89, 19.7, 22.11], [0.01, 16.34, 22.93], [1.9, 19.2, 24.01], [0.03, 15.95, 24.95], [1.92, 16.33, 24.99], [0.03, 17.78, 25.76], [1.92, 18.28, 25.52], [1.95, 19.91, 26.36], [0.94, 1.3, 57.46], [2.83, 2.46, 56.34], [2.83, 2.46, 53.9], [0.94, 1.3, 52.78], [2.83, 2.46, 49.56], [2.83, 0.2, 48.45], [2.83, 0.2, 46.01], [2.83, 2.46, 44.9], [0.94, 1.3, 41.68], [2.83, 2.46, 40.56], [2.83, 2.46, 38.13], [0.94, 1.3, 37.01], [2.83, 2.46, 33.79], [2.83, 0.2, 32.68], [2.79, 0.19, 30.24], [2.85, 2.44, 29.11], [2.83, 18.37, 57.46], [0.94, 19.53, 56.34], [0.94, 19.53, 53.9], [2.83, 18.37, 52.78], [0.94, 19.53, 49.56], [0.94, 17.27, 48.45], [0.94, 17.27, 46.01], [0.94, 19.53, 44.9], [2.83, 18.37, 41.68], [0.94, 19.53, 40.56], [0.94, 19.53, 38.13], [2.83, 18.37, 37.01], [0.94, 19.53, 33.79], [0.94, 17.27, 32.68], [0.89, 17.26, 30.25], [0.88, 19.51, 29.17], [0.94, 14.96, 57.46], [2.83, 16.12, 56.34], [2.83, 16.12, 53.9], [0.94, 14.96, 52.78], [2.83, 16.11, 49.56], [2.83, 13.86, 48.45], [2.83, 13.86, 46.01], [2.83, 16.11, 44.9], [0.94, 14.96, 41.68], [2.83, 16.12, 40.56], [2.83, 16.12, 38.13], [0.94, 14.96, 37.01], [2.83, 16.11, 33.79], [2.83, 13.86, 32.66], [2.81, 13.87, 30.2], [2.78, 16.13, 29.12], [2.83, 11.54, 57.46], [0.94, 12.7, 56.34], [0.94, 12.7, 53.9], [2.83, 11.54, 52.78], [0.94, 12.7, 49.56], [0.94, 10.44, 48.45], [0.94, 10.44, 46.01], [0.94, 12.7, 44.9], [2.83, 11.54, 41.68], [0.94, 12.7, 40.56], [0.94, 12.7, 38.13], [2.83, 11.54, 37.01], [0.94, 12.7, 33.79], [0.95, 10.45, 32.68], [0.99, 10.43, 30.24], [0.92, 12.68, 29.11], [0.94, 8.13, 57.46], [2.83, 9.29, 56.34], [2.83, 9.29, 53.9], [0.94, 8.13, 52.78], [2.83, 9.28, 49.56], [2.83, 7.03, 48.45], [2.83, 7.03, 46.01], [2.83, 9.29, 44.9], [0.94, 8.13, 41.68], [2.83, 9.29, 40.56], [2.83, 9.29, 38.13], [0.94, 8.13, 37.01], [2.83, 9.28, 33.79], [2.84, 7.03, 32.68], [2.89, 7.02, 30.25], [2.9, 9.27, 29.17], [2.83, 4.72, 57.46], [0.94, 5.87, 56.34], [0.94, 5.88, 53.9], [2.83, 4.72, 52.78], [0.94, 5.87, 49.56], [0.94, 3.61, 48.45], [0.94, 3.62, 46.01], [0.94, 5.87, 44.9], [2.83, 4.71, 41.68], [0.94, 5.87, 40.56], [0.94, 5.88, 38.13], [2.83, 4.72, 37.01], [0.94, 5.87, 33.79], [0.94, 3.61, 32.66], [0.96, 3.62, 30.2], [1.0, 5.89, 29.12]], "relaxed_positions_A": [[3.78, 0.95, 6.54], [3.78, 2.56, 7.4], [1.89, 3.06, 7.18], [3.78, 4.52, 7.95], [1.88, 4.89, 7.97], [3.78, 1.63, 8.91], [1.89, 4.5, 10.0], [0.0, 1.14, 10.8], [1.89, 1.54, 10.93], [3.79, 3.02, 11.48], [1.89, 3.39, 11.63], [3.79, 0.11, 12.36], [1.89, 3.05, 13.53], [1.89, 4.9, 14.27], [1.89, 0.14, 14.41], [3.79, 1.62, 15.0], [1.89, 1.99, 15.15], [1.89, 3.83, 15.88], [1.89, 1.65, 17.05], [1.89, 3.5, 17.78], [3.79, 3.86, 17.93], [3.79, 0.22, 18.52], [1.89, 0.59, 18.66], [1.89, 2.43, 19.4], [1.89, 0.25, 20.57], [1.89, 2.1, 21.3], [-0.0, 2.45, 21.43], [1.89, 3.94, 22.02], [-0.0, 4.35, 22.14], [1.89, 0.98, 22.92], [3.77, 3.86, 24.04], [1.9, 0.62, 24.93], [-0.0, 0.99, 24.98], [1.88, 2.44, 25.73], [3.77, 2.94, 25.57], [3.76, 4.56, 26.4], [1.89, 6.07, 6.54], [1.89, 7.68, 7.4], [3.78, 8.18, 7.18], [1.89, 9.64, 7.95], [3.78, 10.01, 7.97], [1.89, 6.75, 8.91], [3.78, 9.62, 10.0], [1.9, 6.26, 10.8], [0.0, 6.66, 10.93], [1.89, 8.14, 11.48], [3.79, 8.51, 11.63], [1.89, 5.23, 12.36], [3.79, 8.17, 13.53], [3.79, 10.02, 14.27], [3.79, 5.26, 14.41], [1.89, 6.74, 15.0], [3.79, 7.11, 15.15], [3.79, 8.95, 15.88], [3.79, 6.77, 17.05], [3.79, 8.62, 17.78], [1.89, 8.99, 17.93], [1.89, 5.34, 18.52], [3.79, 5.71, 18.66], [3.79, 7.55, 19.4], [3.79, 5.38, 20.57], [3.79, 7.22, 21.3], [1.89, 7.57, 21.42], [-0.0, 9.06, 22.01], [1.89, 9.46, 22.13], [3.77, 6.1, 22.93], [1.89, 8.97, 24.02], [3.76, 5.73, 24.96], [1.87, 6.11, 24.99], [3.76, 7.56, 25.76], [1.87, 8.07, 25.55], [1.85, 9.69, 26.37], [3.78, 11.19, 6.54], [3.78, 12.8, 7.4], [1.89, 13.3, 7.18], [3.78, 14.76, 7.95], [1.88, 15.13, 7.97], [3.78, 11.87, 8.91], [1.89, 14.74, 10.0], [0.0, 11.38, 10.8], [1.89, 11.78, 10.93], [3.79, 13.26, 11.48], [1.89, 13.63, 11.63], [3.79, 10.35, 12.36], [1.89, 13.29, 13.53], [1.89, 15.14, 14.27], [1.89, 10.38, 14.41], [3.79, 11.86, 15.0], [1.89, 12.23, 15.15], [1.89, 14.07, 15.88], [1.89, 11.9, 17.05], [1.89, 13.74, 17.78], [3.79, 14.11, 17.93], [3.79, 10.46, 18.52], [1.89, 10.83, 18.66], [1.89, 12.67, 19.4], [1.89, 10.5, 20.57], [1.89, 12.34, 21.3], [0.0, 12.7, 21.43], [1.9, 14.18, 22.02], [3.79, 14.59, 22.14], [1.89, 11.22, 22.92], [0.01, 14.1, 24.04], [1.89, 10.86, 24.93], [3.79, 11.23, 24.98], [1.91, 12.68, 25.74], [0.01, 13.18, 25.57], [0.03, 14.8, 26.4], [1.89, 16.31, 6.54], [1.89, 17.92, 7.4], [3.78, 18.42, 7.18], [1.89, 19.88, 7.95], [3.78, 20.26, 7.97], [1.89, 16.99, 8.91], [3.78, 19.86, 10.0], [1.9, 16.5, 10.8], [0.0, 16.9, 10.93], [1.89, 18.38, 11.48], [3.79, 18.75, 11.63], [1.89, 15.47, 12.36], [3.79, 18.42, 13.53], [3.79, 20.26, 14.27], [3.79, 15.51, 14.41], [1.89, 16.98, 15.0], [3.79, 17.35, 15.15], [3.79, 19.19, 15.88], [3.79, 17.02, 17.05], [3.79, 18.86, 17.78], [1.89, 19.23, 17.93], [1.89, 15.58, 18.52], [3.79, 15.95, 18.66], [3.79, 17.79, 19.4], [3.79, 15.62, 20.57], [3.79, 17.46, 21.3], [1.89, 17.81, 21.42], [0.0, 19.3, 22.01], [1.89, 19.7, 22.13], [0.01, 16.35, 22.93], [1.89, 19.21, 24.02], [0.03, 15.97, 24.96], [1.92, 16.35, 24.99], [0.03, 17.8, 25.76], [1.92, 18.31, 25.55], [1.94, 19.93, 26.37], [0.94, 1.3, 57.46], [2.83, 2.46, 56.34], [2.83, 2.46, 53.9], [0.94, 1.3, 52.79], [2.83, 2.45, 49.56], [2.83, 0.2, 48.45], [2.83, 0.2, 46.01], [2.83, 2.46, 44.9], [0.94, 1.3, 41.68], [2.83, 2.46, 40.57], [2.83, 2.46, 38.13], [0.94, 1.3, 37.02], [2.83, 2.45, 33.79], [2.83, 0.2, 32.69], [2.79, 0.19, 30.26], [2.87, 2.44, 29.11], [2.83, 18.37, 57.46], [0.94, 19.53, 56.34], [0.94, 19.53, 53.9], [2.83, 18.37, 52.79], [0.94, 19.52, 49.56], [0.94, 17.27, 48.45], [0.94, 17.27, 46.01], [0.94, 19.53, 44.9], [2.83, 18.37, 41.68], [0.94, 19.53, 40.57], [0.94, 19.53, 38.13], [2.83, 18.37, 37.02], [0.94, 19.52, 33.79], [0.93, 17.27, 32.69], [0.89, 17.26, 30.27], [0.88, 19.51, 29.18], [0.94, 14.96, 57.46], [2.83, 16.11, 56.34], [2.83, 16.12, 53.9], [0.94, 14.96, 52.79], [2.83, 16.11, 49.56], [2.83, 13.85, 48.45], [2.83, 13.86, 46.01], [2.83, 16.11, 44.9], [0.94, 14.95, 41.68], [2.83, 16.11, 40.57], [2.83, 16.12, 38.13], [0.94, 14.96, 37.02], [2.83, 16.11, 33.79], [2.83, 13.85, 32.67], [2.8, 13.87, 30.21], [2.77, 16.14, 29.13], [2.83, 11.54, 57.46], [0.94, 12.7, 56.34], [0.94, 12.7, 53.9], [2.83, 11.54, 52.79], [0.94, 12.7, 49.56], [0.94, 10.44, 48.45], [0.94, 10.44, 46.01], [0.94, 12.7, 44.9], [2.83, 11.54, 41.68], [0.94, 12.7, 40.57], [0.94, 12.7, 38.13], [2.83, 11.54, 37.02], [0.94, 12.7, 33.79], [0.95, 10.44, 32.69], [0.98, 10.43, 30.26], [0.9, 12.68, 29.11], [0.94, 8.13, 57.46], [2.83, 9.29, 56.34], [2.83, 9.29, 53.9], [0.94, 8.13, 52.79], [2.83, 9.28, 49.56], [2.83, 7.03, 48.45], [2.83, 7.03, 46.01], [2.83, 9.28, 44.9], [0.94, 8.13, 41.68], [2.83, 9.29, 40.57], [2.83, 9.29, 38.13], [0.94, 8.13, 37.02], [2.83, 9.28, 33.79], [2.84, 7.02, 32.69], [2.89, 7.02, 30.27], [2.89, 9.27, 29.18], [2.83, 4.71, 57.46], [0.94, 5.87, 56.34], [0.94, 5.88, 53.9], [2.83, 4.72, 52.79], [0.94, 5.87, 49.56], [0.94, 3.61, 48.45], [0.94, 3.62, 46.01], [0.94, 5.87, 44.9], [2.83, 4.71, 41.68], [0.94, 5.87, 40.57], [0.94, 5.88, 38.13], [2.83, 4.72, 37.02], [0.94, 5.87, 33.79], [0.94, 3.61, 32.67], [0.97, 3.63, 30.21], [1.0, 5.9, 29.13]], "largest_force_eV_per_A": 0.025}, "run_times": ["structure search with the learned potential PET-MAD and D3 (240 atoms): 475 s on 16 vCPUs (AMD EPYC).", "r²SCAN+rVV10 potentials and edges of a bulk crystal in our DFT code, 2 runs (6 to 8 atoms): 5 to 7 s each on 16 vCPUs (AMD EPYC, Intel Xeon).", "HSE06 band edges of a bulk crystal in our DFT code, 2 runs (6 to 8 atoms): 8 to 9 s each on 16 vCPUs (AMD EPYC).", "r²SCAN+rVV10 relaxation of a slab in our DFT code, 5 runs (96 to 240 atoms): 115 to 1,663 s each on 16 vCPUs (AMD EPYC).", "r²SCAN+rVV10 single point of a slab in our DFT code, 2 runs (240 atoms): 270 to 282 s each on 60 vCPUs (AMD EPYC).", "r²SCAN+rVV10 single point of a slab in our DFT code, 3 runs (96 to 144 atoms): 156 to 168 s each on 16 vCPUs (AMD EPYC)."]}